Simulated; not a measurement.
{"property": "ideal tensile strength", "host": "BeO", "host_structure": "wurtzite", "load": "tension along [1 0 -1 0]", "series": ["Ideal strengths of wurtzite BeO", "The ideal strength of wurtzite crystals in tension along [1 0 -1 0]"], "definition": "The crystal is stretched along [1 0 -1 0], which is z, with its atoms and the other five stresses relaxed. The x axis is along [-1 2 -1 0]. The ideal strength is the first peak of the true stress against the engineering strain, along a path that keeps the cell's periodicity and the symmetry that the load leaves. It is an upper bound for a crystal with no defects, and real ones usually fail far below it.", "method": "r²SCAN, PBEsol and RPBE each relaxed the crystal and followed its own path, in VASP 6.6.1 (a patched build), in a cell of 4 atoms with 3,888 k-points and Gaussian smearing of 0.1 eV. All values are from plane waves to 600 eV and the PAW datasets Be and O_GW_new. Stresses were corrected for the basis's Pulay stress. An optimiser of ours relaxed whatever the load's symmetry leaves free, until what was left should change the stress by about 1% or 0.02 GPa, though a point, even the peak, can be some 6% high where the crystal is about to give way. The highest point was then nudged, within that symmetry, and relaxed again more tightly. A fall of under 2% or 0.03 GPa isn't counted as a peak. The peak is the highest calculated point, so its strain can be off by half a step, and its stress can be about 2% low. HSE06 is a single point at r²SCAN's peak, on 375 k-points. Its stress is the slope of its energy along that path, with r²SCAN's change to the finer mesh added, so it only estimates its own peak. The runs had no spin. r²SCAN's path was tested near its highest stress, and further back if it was unstable there. The test took the phonons by finite displacements (Phonopy), at the 8 wavevectors of a supercell of 32 atoms with 108 k-points, and long waves in every direction from the elastic constants under that stress. It misses instabilities at other wavevectors, and any that has healed by that strain. Wavevectors are in the conventional cell's reciprocal vectors. Gaps are those on the k-mesh. There is no spin–orbit coupling, zero-point motion or temperature.", "known_errors": "On the cases calculated so far, the main method missed its check against published measurements, most of them taken from abstracts or at second hand: the limit in tension should be at least the strength of the best whiskers, nanowires and sheets, and was 2.4 times that at the median of 31 axes. But it was over 10% below in 5, mostly fcc metals along [1 1 0], whose measurements are themselves doubtful. Over all, the order was right in 84% of the pairs whose measurements differ by over 30%. In a sample of cases, a finer k-mesh with less smearing moved most peaks by under 1%, but several metals' by up to 7%. Where a curve pauses, the mesh can also decide whether that pause counts as the first peak, and so change the value severalfold. Single points in a second code, our DFT code, on the same structures gave most peak stresses within 2%, and all over 1 GPa within 6%. Where PBEsol's peak was estimated in the same way as HSE06's, as a test, it missed that functional's own by 1% at the median, but by over 10% in a few cases.", "peak_stress_GPa": {"r2SCAN": 38.3, "PBEsol": 39.7, "RPBE": 31.8, "HSE06": 39.2}, "agreement": "The methods span 7.9 GPa, or 21% of their mean size.", "strain_at_the_peak_percent": {"r2SCAN": 13.2, "PBEsol": 15.0, "RPBE": 12.5}, "how_the_path_ends": {"r2SCAN, PBEsol and RPBE": "The stress passes through a smooth peak."}, "earlier_instability": "In r²SCAN no tested phonon or long wave is clearly unstable at a strain of 12.5%, where the stress is 98% of its highest.", "peak_stress_over_modulus_under_this_load_r2SCAN": 0.093, "unstrained_crystal": {"space_group": "P6_3mc (186)", "conventional_cell_to_which_the_indices_refer": {"r2SCAN": {"a_ang": 2.694, "c_ang": 4.376, "gamma": 120.0}, "PBEsol": {"a_ang": 2.696, "c_ang": 4.379, "gamma": 120.0}, "RPBE": {"a_ang": 2.735, "c_ang": 4.441, "gamma": 120.0}}, "modulus_under_this_load_from_the_elastic_constants_r2SCAN_GPa": 413, "the_same_from_a_parabola_through_the_path's_first_three_points_r2SCAN_GPa": 412, "structure_r2SCAN": {"cell_ang": [[-1.347, 0.0, 2.333], [2.694, 0.0, 0.0], [0.0, 4.376, 0.0]], "atoms_ang": ["Be 1.347 -0.002 0.778", "Be 0.000 2.186 1.555", "O 1.347 1.651 0.778", "O 0.000 3.839 1.555"]}}, "path_r2SCAN": {"columns": ["strain_percent", "stress_GPa", "energy_meV_per_atom", "volume_change_percent", "strain_along_x_percent", "strain_along_y_percent", "the_Be–O_bond_that_stretches_most_ang", "gap_eV"], "rows": ["0.0 | 0.01 | 0.0 | 0.0 | 0.0 | 0.0 | 1.645 | 8.53", "1.0 | 4.07 | 0.9 | 0.6 | -0.2 | -0.1 | 1.654 | 8.44", "2.5 | 9.94 | 5.3 | 1.6 | -0.5 | -0.4 | 1.67 | 8.31", "5.0 | 19.0 | 20.7 | 3.2 | -0.9 | -0.8 | 1.7 | 8.07", "7.5 | 26.9 | 44.9 | 4.9 | -1.2 | -1.2 | 1.735 | 7.79", "10.0 | 33.5 | 76.5 | 6.6 | -1.5 | -1.6 | 1.777 | 7.49", "12.5 | 37.7 | 113.6 | 8.6 | -1.6 | -1.9 | 1.842 | 7.21", "13.2 | 38.3 | 124.6 | 9.2 | -1.6 | -2.0 | 1.863 | 7.13", "14.1 | 38.2 | 138.9 | 10.0 | -1.6 | -2.0 | 1.899 | 7.04", "14.6 | 37.9 | 145.9 | 10.5 | -1.6 | -1.9 | 1.919 | 6.99", "14.8 | 37.1 | 149.3 | 10.8 | -1.6 | -1.9 | 1.936 | 6.98", "15.0 | 36.7 | 152.8 | 11.1 | -1.6 | -1.8 | 1.947 | 6.96"]}, "tests_of_stability_r2SCAN": {"columns": ["strain_percent", "lowest_phonon", "stiffness_of_the_softest_long_wave_GPa"], "rows": ["12.5 | 7.09 THz at q = (0, 0, 0.5) | 80.6"]}, "path_PBEsol_strain_percent_and_stress_GPa": "0.0 -0.01; 1.0 3.87; 2.5 9.44; 5.0 18.2; 7.5 26.0; 10.0 32.6; 12.5 37.7; 15.0 39.7; 16.2 39.3; 17.5 35.0", "path_RPBE_strain_percent_and_stress_GPa": "0.0 0.0; 1.0 3.7; 2.5 8.99; 5.0 17.1; 7.5 24.1; 10.0 29.4; 12.5 31.8; 13.8 30.7; 15.0 -9.03", "at_the_highest_stress_r2SCAN": {"space_group": "Cmc2_1 (36)", "stresses_xx_yy_zz_yz_xz_xy_GPa_tension_positive": [0.06, 0.03, 38.3, 0.0, 0.0, 0.0], "bonds_in_the_cell_with_their_lengths_unstrained_and_here_ang": ["2 Be–O: 1.64 to 1.86", "4 Be–O: 1.64 to 1.66", "2 Be–O: 1.65 to 1.63"], "structure": {"cell_ang": [[-1.325, 0.0, 2.641], [2.651, 0.0, 0.0], [0.0, 4.29, 0.0]], "atoms_ang": ["Be 1.325 -0.005 0.928", "Be 0.000 2.140 1.713", "O 1.325 1.622 0.861", "O 0.000 3.767 1.780"]}}, "gaps_there_on_HSE06's_mesh_eV": {"HSE06": 8.11, "r2SCAN": 7.13}, "run_times": ["r²SCAN relaxation of the crystal, in VASP (4 atoms): 136 s on 16 vCPUs (AMD EPYC).", "r²SCAN relaxations along the path, in VASP (4 atoms): 1,081 s on 16 vCPUs (AMD EPYC).", "HSE06 single point at the peak, in VASP (4 atoms): 247 s on 32 vCPUs (Intel Xeon).", "r²SCAN single point at the peak, in VASP (4 atoms): 13 s on 16 vCPUs (AMD EPYC).", "r²SCAN phonons and stiffness of the unstrained crystal, in VASP (32 atoms): 719 s on 32 vCPUs (Intel Xeon).", "r²SCAN phonons and stiffness of the strained crystal, in VASP (32 atoms): 1,067 s on 32 vCPUs (AMD EPYC).", "PBEsol relaxation of the crystal, in VASP (4 atoms): 19 s on 16 vCPUs (AMD EPYC).", "PBEsol relaxations along the path, in VASP (4 atoms): 277 s on 16 vCPUs (AMD EPYC).", "RPBE relaxation of the crystal, in VASP (4 atoms): 33 s on 16 vCPUs (AMD EPYC).", "RPBE relaxations along the path, in VASP (4 atoms): 437 s on 16 vCPUs (Intel Xeon)."]}